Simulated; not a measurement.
{"formula": "Ba2Ru3O9", "space_group": "I23", "property": "altermagnetism and spin splitting", "method": {"name": "r²SCAN", "program": "dft", "known_error": "Its classing of a given order agreed with a second analysis for all 137 antiferromagnets in our tests, so it is as sure as the calculated order and structure."}, "notes": ["These values belong to the calculated collinear order, which may well not be the real one, and another order would have others.", "The remaining notes are on the crystal's structure and ground state.", "Without a U, r²SCAN can turn an insulating oxide or halide with moments into a metal.", "r²SCAN can give a metal moments that are too large, or that the real one lacks, and can choose the wrong order."], "caution": "The crystal's structure or ground state is in some doubt; see the notes after the results.", "values": {"is_altermagnet": false, "largest_spin_moment_within_a_sphere_μB": 1.29}, "structure": {"cell": {"a": 9.404}, "sites": [["Ba", "8c", 0.1881, 0.1881, 0.1881], ["Ru", "12e", 0.3495, 0.5, 0], ["O", "12d", 0.3515, 0, 0], ["O", "24f", 0.0156, 0.3507, 0.7066]], "relaxed_in": "r²SCAN", "starting_structure": "a guess, made by putting other elements into another crystal's structure, and relaxing or resizing it with learned potentials"}, "ground_state": {"method": "r²SCAN", "program": "dft", "energy_above_hull_meV_per_atom": 0, "magnetic_order": "antiferromagnetic"}, "notes_on_the_results": {"notes": ["In the calculated order, spins are parallel out to 2.83 Å, and opposed in all of the Ru–Ru pairs at 3.58 Å. The real crystal's pattern can be another.", "It isn't an altermagnet, since a translation takes one spin's atoms to the other's, which makes the two spins' bands the same at every k-point. None of the orders that were searched is one.", "The remaining notes are on the crystal's structure and ground state.", "The ground state leaves out spin–orbit coupling, which is strong on Ru, and can change or remove the moments, and with them the order and any gap."]}}